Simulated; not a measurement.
{"material": "P6/mmm ScB₂(11-20) on Cm AlGa₃N₄(010) [wurtzite (11-20)]", "family": "metals on semiconductors and insulators", "design": {"substrate": "AlGa3N4", "film": "ScB2", "fit": 1}, "method": "One abrupt interface between two stoichiometric slabs in vacuum, at 0 K, with the film strained to the substrate. Indices are on the axes of each space group's standard setting. Each crystal was relaxed beforehand in r²SCAN+rVV10 in VASP. The learned potential PET-MAD ranked its faces and endings, and with D3 chose the arrangement, and but for magnetic metals and some other magnets set the film's thinning and inner displacements and each slab's far face, which DFT holds as they are. r²SCAN+rVV10 in our DFT code (PAW, 480 eV, dipole correction) relaxed up to 6 Å on each side of the interface, and the same atoms of each slab alone, for up to three pairs of endings. The values are those of the pair with the highest work of separation less the cost of its two cuts, which is the potential's less what the bare slabs gain in DFT. Band edges are those of the unstrained bulk crystals in HSE06, plus any spin–orbit shift from r²SCAN in VASP, lined up by the atoms' potentials in each slab's middle, and followed to the interface along any field there.", "check_against_measurements": {"summary": "The barriers were compared with published measurements on 249 pairs, whatever face was measured and with a pair's two barriers related by its measured gap, and were 0.45 eV off for electrons and 0.53 for holes (root mean square), with the largest misses on wide gaps. Their differences between two substrates under one metal beat predicting none, though for electrons only narrowly without the gaps of over 5 eV, but those between two metals on one substrate didn't: they were 0.44 eV off against 0.38, though 70% of those measured at 0.2 eV or more had the right sign. The works were compared with those of 62 pairs, mostly from liquid drops on ceramics or glass and then raised by 28% (the median by which the solid metals' calculated surface energies exceed their liquids' measured surface tensions), and were 0.76 J/m² too high on average, most of all on nitrides, SiC and diamond, and their differences were worse than predicting none (1.04 against 0.54 J/m²). The dipole is unchecked. Where two metals' barriers were calculated to differ by 0.65 eV or more, the measured difference was typically a third of that, so a ranking of metals is the calculation's, and may not hold in real contacts. The 25 electron barriers that were calculated at 0.6 eV or less, with 1.5 eV or more for holes, were 0.5 eV too low on average. About a fifth of the library was added after this comparison: most of its magnets, ordered alloys and semimetals, every crystal of over 24 atoms, and those with Pr, Nd or a noble gas. Eleven electron barriers with those metals, seven of them Cr's, were then 0.77 eV off, or 0.43 without Cr on BN, which was 2.2 eV too low. Three more were stopped unfinished.", "properties": {"electron barrier": {"bar": "missed, with an error in a change of substrate of 0.63 eV, against a bar of 0.40 and 1.31 for predicting no change", "least_change_taken_as_resolved": "0.65 eV"}, "hole barrier": {"bar": "missed, with an error in a change of substrate of 0.80 eV, against a bar of 0.40 and 1.71 for predicting no change", "least_change_taken_as_resolved": "0.8 eV"}}, "failed": {"a barrier's change between two metals on one substrate": "an error of 0.44 eV, against a bar of 0.40 and 0.38 for predicting no change", "work of separation": "an error in a change of 1.04 J/m², against a bar of 0.45 and 0.54 for predicting no change"}}, "known_limit": "Against measurements of liquid metals on crystals with a gap, this method's works of separation did worse than predicting no change. They are those of ideal, clean faces, and can be many times the measured ones, above all on diamond, SiC and nitrides. Our DFT code often warns that a k-mesh, which is shifted off Γ, lacks the crystal's symmetry. For 107 bulk crystals with that warning, the HSE06 gaps were within 0.1 eV of VASP's. Its effect on the slabs is untested.", "warnings": ["AlGa₃N₄ is a small ordered cell, which stands for a crystal whose mixed atoms are usually disordered. Its gap and band edges may differ from a random one's by a few tenths of an eV.", "Nothing tests how far the two crystals would react in time, or whether this interface could be grown. Other faces, endings or oxygen contents can give very different values."], "substrate": {"formula": "AlGa3N4", "space_group": "Cm", "lattice_lengths_A": [11.642, 3.161, 5.475], "face": "(010)", "cells_in_the_ending": 1, "outer_planes_before_relaxing": "AlGa₃N₄, AlGa₃N₄ at 1.6 Å", "on_the_relaxed_bare_face": "each element's outermost atom lies at a depth of 0.0 Å for N, 0.2 Å for Ga and 0.3 Å for Al", "hse06_gap_eV": 3.73, "r2scan_rvv10_gap_without_spin_orbit_coupling_eV": 2.87, "spin_orbit_coupling_included": true, "bare_ionisation_energy_eV": 6.68, "bare_electron_affinity_eV": 2.95}, "film": {"formula": "ScB2", "space_group": "P6/mmm", "lattice_lengths_A": [3.143, 3.143, 3.53], "face": "(11-20)", "cells_in_the_ending": 1, "outer_planes_before_relaxing": "ScB₂, ScB₂ at 1.6 Å", "on_the_relaxed_bare_face": "each element's outermost atom lies at a depth of 0.0 Å for Sc and 0.3 Å for B", "note": "The lattice lengths are the unstrained crystal's, and the bare levels the strained film's.", "bare_work_function_eV": 3.83}, "fit": "3 cells of ScB₂(11-20) on 1 of AlGa₃N₄(010), with [1-100] along [001], in 56.3 Å² and 168 atoms; the film is strained by +0.6% and −3.0% in the plane and +0.5% along its normal", "values": {"electron_barrier_eV": 0.81, "hole_barrier_eV": 2.92, "work_of_separation_J_per_m2": 2.89, "shortest_distance_across_A": 1.64, "interface_dipole_eV": 0.07}, "standard_errors": {}, "definitions": {"electron_barrier_eV": "The substrate's conduction edge less the Fermi level.", "hole_barrier_eV": "The Fermi level less the substrate's valence edge.", "work_of_separation_J_per_m2": "The energy to part the interface into two relaxed slabs, with the film still strained.", "shortest_distance_across_A": "The shortest distance between an atom of the substrate and one of the film.", "interface_dipole_eV": "How far joining raises the film's levels against the substrate's, from where a common vacuum level puts them."}, "search": ["the learned potential PET-MAD, with D3's dispersion, relaxed 32 placings, and has a work of separation of 3.21 J/m² for this one", "AlGa₃N₄ ends, before relaxing and in one cell of its face, in AlGa₃N₄, AlGa₃N₄ at 1.6 Å", "ScB₂ ends, before relaxing and in one cell of its face, in ScB₂, ScB₂ at 1.6 Å", "AlGa₃N₄'s indices are on its ordered cell's axes, and its (010) is the (11-20) face of its parent wurtzite"], "other_endings": [], "bonding": "shortest distance across 1.64 Å (B–N, the film's atom first); contacts within 1.17 times their covalent radii and 0.7 Å of both atoms' shortest: B–N 5.3 per nm² at 1.64–1.68 Å, B–Ga 5.3 per nm² at 2.02–2.26 Å, B–Al 3.6 per nm² at 2.04–2.33 Å, Sc–N 1.8 per nm² at 2.25 Å, Sc–Ga 3.6 per nm² at 2.66–2.75 Å", "structure": {"cell_A": [[5.475, 0.0, 0.0], [0.001, 10.274, 0.0], [0.0, 0.0, 43.2]], "symbols": "Ga Ga Ga Al N N N N Ga Ga Ga Al N N N N Ga Ga Ga Al N N N N Ga Ga Ga Al N N N N Ga Ga Ga Al N N N N Ga Ga Ga Al N N N N Ga Ga Ga Al N N N N Ga Ga Ga Al N N N N Ga Ga Ga Al N N N N Ga Ga Ga Al N N N N Ga Ga Ga Al N N N N Ga Ga Ga Al N N N N Sc B B Sc B B Sc B B Sc B B Sc B B Sc B B Sc B B Sc B B Sc B B Sc B B Sc B B Sc B B Sc B B Sc B B Sc B B Sc B B Sc B B Sc B B Sc B B Sc B B Sc B B Sc B B Sc B B Sc B B", "substrate_atoms": 96, "positions_from_the_learned_potential_A": [[2.54, 5.03, 6.77], [1.08, 2.45, 6.79], [2.56, 10.17, 6.78], [1.09, 7.61, 6.81], [2.76, 3.22, 6.63], [0.88, 0.65, 6.52], [2.71, 8.36, 6.58], [0.9, 5.85, 6.57], [5.45, 0.0, 8.09], [3.67, 7.72, 8.1], [5.46, 5.15, 8.09], [3.66, 2.59, 8.13], [0.04, 8.32, 8.16], [3.65, 5.78, 8.14], [5.44, 3.2, 8.14], [3.65, 0.69, 8.13], [2.73, 5.14, 9.74], [0.92, 2.58, 9.75], [2.74, 0.01, 9.75], [0.92, 7.72, 9.75], [2.78, 3.17, 9.73], [0.9, 0.63, 9.71], [2.71, 8.34, 9.73], [0.91, 5.81, 9.72], [5.48, 10.27, 11.31], [3.65, 7.72, 11.31], [0.01, 5.16, 11.31], [3.65, 2.59, 11.31], [0.04, 8.31, 11.31], [3.65, 5.77, 11.31], [5.44, 3.21, 11.31], [3.66, 0.69, 11.31], [2.74, 5.14, 12.89], [0.91, 2.58, 12.89], [2.75, 0.02, 12.89], [0.92, 7.72, 12.89], [2.78, 3.17, 12.89], [0.91, 0.64, 12.89], [2.7, 8.34, 12.89], [0.92, 5.83, 12.89], [5.48, 10.27, 14.47], [3.65, 7.72, 14.47], [0.01, 5.16, 14.47], [3.65, 2.59, 14.47], [0.04, 8.31, 14.47], [3.65, 5.77, 14.47], [5.44, 3.21, 14.47], [3.66, 0.69, 14.47], [2.74, 5.14, 16.05], [0.91, 2.58, 16.05], [2.75, 0.02, 16.05], [0.92, 7.72, 16.05], [2.78, 3.17, 16.05], [0.91, 0.64, 16.05], [2.7, 8.34, 16.05], [0.92, 5.83, 16.05], [5.48, 10.27, 17.63], [3.65, 7.72, 17.63], [0.01, 5.16, 17.63], [3.65, 2.59, 17.63], [0.04, 8.31, 17.63], [3.65, 5.77, 17.63], [5.44, 3.21, 17.63], [3.66, 0.69, 17.63], [2.73, 5.14, 19.2], [0.92, 2.59, 19.2], [2.74, 0.02, 19.2], [0.93, 7.72, 19.16], [2.79, 3.18, 19.23], [0.92, 0.65, 19.21], [2.71, 8.34, 19.22], [0.92, 5.82, 19.21], [5.46, 0.01, 20.75], [3.68, 7.72, 20.77], [5.44, 5.14, 20.75], [3.68, 2.58, 20.79], [0.05, 8.33, 20.71], [3.62, 5.78, 20.83], [5.46, 3.2, 20.84], [3.64, 0.69, 20.82], [2.66, 5.16, 22.39], [0.98, 2.63, 22.4], [2.7, 0.0, 22.36], [0.96, 7.68, 22.21], [2.85, 3.19, 22.4], [0.89, 0.71, 22.33], [2.73, 8.33, 22.37], [0.84, 5.79, 22.33], [5.47, 10.23, 23.83], [3.79, 7.9, 23.98], [5.29, 5.34, 23.92], [3.77, 2.56, 23.93], [0.12, 8.32, 23.67], [3.39, 5.82, 24.09], [0.13, 3.27, 24.12], [3.48, 0.63, 24.06], [4.43, 4.81, 36.68], [2.51, 6.52, 36.43], [0.88, 6.52, 36.43], [1.69, 4.81, 34.96], [5.32, 6.52, 35.05], [3.54, 6.52, 35.05], [4.43, 4.81, 33.46], [2.61, 6.52, 33.44], [0.78, 6.52, 33.44], [1.69, 4.81, 31.88], [5.34, 6.52, 31.88], [3.52, 6.52, 31.88], [4.43, 4.82, 30.33], [2.6, 6.53, 30.3], [0.78, 6.53, 30.31], [1.69, 4.82, 28.76], [5.35, 6.54, 28.75], [3.53, 6.54, 28.71], [4.43, 4.78, 27.3], [2.6, 6.48, 27.1], [0.82, 6.51, 27.16], [1.81, 4.73, 25.55], [5.38, 6.31, 25.8], [3.63, 6.37, 25.59], [4.43, 8.23, 36.68], [2.51, 9.95, 36.43], [0.88, 9.94, 36.43], [1.69, 8.23, 34.96], [5.32, 9.94, 35.05], [3.54, 9.94, 35.05], [4.43, 8.23, 33.46], [2.61, 9.94, 33.44], [0.78, 9.94, 33.44], [1.69, 8.23, 31.88], [5.34, 9.94, 31.88], [3.52, 9.94, 31.88], [4.43, 8.23, 30.3], [2.6, 9.93, 30.3], [0.78, 9.93, 30.31], [1.71, 8.23, 28.7], [5.35, 9.92, 28.76], [3.52, 9.92, 28.71], [4.39, 8.23, 27.06], [2.59, 9.99, 27.08], [0.8, 9.95, 27.2], [1.45, 8.26, 25.43], [5.35, 10.13, 25.86], [3.63, 10.09, 25.48], [4.43, 1.38, 36.68], [2.51, 3.1, 36.43], [0.88, 3.1, 36.43], [1.69, 1.38, 34.96], [5.32, 3.09, 35.05], [3.54, 3.09, 35.05], [4.43, 1.38, 33.46], [2.61, 3.09, 33.44], [0.78, 3.09, 33.44], [1.69, 1.38, 31.88], [5.34, 3.09, 31.88], [3.52, 3.09, 31.88], [4.43, 1.37, 30.33], [2.6, 3.09, 30.34], [0.78, 3.09, 30.33], [1.69, 1.37, 28.76], [5.35, 3.09, 28.78], [3.5, 3.09, 28.82], [4.42, 1.41, 27.29], [2.58, 3.09, 27.26], [0.78, 3.1, 27.17], [1.72, 1.43, 25.58], [5.22, 3.1, 25.67], [3.51, 3.1, 25.89]], "relaxed_positions_A": [[2.54, 5.03, 6.77], [1.08, 2.45, 6.79], [2.56, 10.17, 6.78], [1.09, 7.61, 6.81], [2.76, 3.22, 6.63], [0.88, 0.65, 6.52], [2.71, 8.36, 6.58], [0.9, 5.85, 6.57], [5.45, 0.0, 8.09], [3.67, 7.72, 8.1], [5.46, 5.15, 8.09], [3.66, 2.59, 8.13], [0.04, 8.32, 8.16], [3.65, 5.78, 8.14], [5.44, 3.2, 8.14], [3.65, 0.69, 8.13], [2.73, 5.14, 9.74], [0.92, 2.58, 9.75], [2.74, 0.01, 9.75], [0.92, 7.72, 9.75], [2.78, 3.17, 9.73], [0.9, 0.63, 9.71], [2.71, 8.34, 9.73], [0.91, 5.81, 9.72], [5.48, 10.27, 11.31], [3.65, 7.72, 11.31], [0.01, 5.16, 11.31], [3.65, 2.59, 11.31], [0.04, 8.31, 11.31], [3.65, 5.77, 11.31], [5.44, 3.21, 11.31], [3.66, 0.69, 11.31], [2.74, 5.14, 12.89], [0.91, 2.58, 12.89], [2.75, 0.02, 12.89], [0.92, 7.72, 12.89], [2.78, 3.17, 12.89], [0.91, 0.64, 12.89], [2.7, 8.34, 12.89], [0.92, 5.83, 12.89], [5.48, 10.27, 14.47], [3.65, 7.72, 14.47], [0.01, 5.16, 14.47], [3.65, 2.59, 14.47], [0.04, 8.31, 14.47], [3.65, 5.77, 14.47], [5.44, 3.21, 14.47], [3.66, 0.69, 14.47], [2.74, 5.14, 16.05], [0.91, 2.58, 16.05], [2.75, 0.02, 16.05], [0.92, 7.72, 16.05], [2.78, 3.17, 16.05], [0.91, 0.64, 16.05], [2.7, 8.34, 16.05], [0.92, 5.83, 16.05], [5.48, 10.27, 17.63], [3.65, 7.72, 17.63], [0.01, 5.16, 17.63], [3.65, 2.59, 17.63], [0.04, 8.31, 17.63], [3.65, 5.77, 17.63], [5.44, 3.21, 17.63], [3.66, 0.69, 17.63], [2.73, 5.14, 19.22], [0.92, 2.59, 19.22], [2.74, 0.02, 19.22], [0.93, 7.72, 19.17], [2.79, 3.18, 19.22], [0.91, 0.65, 19.2], [2.71, 8.34, 19.2], [0.91, 5.82, 19.2], [5.45, 0.01, 20.77], [3.68, 7.73, 20.78], [5.45, 5.14, 20.76], [3.67, 2.59, 20.8], [0.04, 8.33, 20.7], [3.62, 5.78, 20.83], [5.47, 3.2, 20.83], [3.64, 0.69, 20.82], [2.66, 5.17, 22.42], [0.98, 2.63, 22.43], [2.69, -0.0, 22.39], [0.95, 7.7, 22.23], [2.85, 3.2, 22.4], [0.88, 0.71, 22.33], [2.71, 8.35, 22.33], [0.85, 5.81, 22.32], [5.45, 10.24, 23.85], [3.76, 7.92, 24.02], [5.31, 5.37, 23.94], [3.78, 2.58, 23.96], [0.09, 8.34, 23.66], [3.39, 5.83, 24.1], [0.13, 3.29, 24.12], [3.45, 0.64, 24.07], [4.45, 4.8, 36.73], [2.52, 6.52, 36.48], [0.89, 6.52, 36.49], [1.71, 4.8, 35.02], [5.34, 6.51, 35.1], [3.55, 6.51, 35.1], [4.44, 4.8, 33.52], [2.63, 6.51, 33.49], [0.79, 6.51, 33.49], [1.71, 4.8, 31.94], [5.36, 6.52, 31.94], [3.53, 6.52, 31.94], [4.44, 4.81, 30.37], [2.62, 6.53, 30.35], [0.8, 6.53, 30.36], [1.71, 4.81, 28.8], [5.37, 6.53, 28.79], [3.55, 6.54, 28.75], [4.45, 4.77, 27.34], [2.61, 6.47, 27.12], [0.83, 6.49, 27.22], [1.81, 4.72, 25.6], [5.38, 6.31, 25.83], [3.65, 6.34, 25.63], [4.45, 8.23, 36.73], [2.52, 9.94, 36.48], [0.89, 9.94, 36.49], [1.71, 8.23, 35.02], [5.34, 9.94, 35.1], [3.55, 9.94, 35.1], [4.45, 8.23, 33.52], [2.63, 9.94, 33.49], [0.79, 9.94, 33.49], [1.71, 8.23, 31.94], [5.36, 9.94, 31.94], [3.53, 9.94, 31.94], [4.44, 8.23, 30.35], [2.61, 9.92, 30.34], [0.8, 9.93, 30.36], [1.73, 8.23, 28.74], [5.37, 9.92, 28.79], [3.54, 9.92, 28.75], [4.39, 8.23, 27.09], [2.6, 9.99, 27.1], [0.81, 9.96, 27.23], [1.44, 8.23, 25.46], [5.36, 10.15, 25.87], [3.64, 10.1, 25.52], [4.45, 1.38, 36.73], [2.52, 3.09, 36.48], [0.89, 3.09, 36.49], [1.71, 1.38, 35.02], [5.34, 3.09, 35.1], [3.55, 3.09, 35.1], [4.44, 1.38, 33.52], [2.63, 3.09, 33.49], [0.79, 3.09, 33.49], [1.71, 1.38, 31.94], [5.36, 3.09, 31.94], [3.53, 3.09, 31.94], [4.44, 1.37, 30.37], [2.62, 3.09, 30.39], [0.8, 3.09, 30.37], [1.71, 1.37, 28.81], [5.36, 3.09, 28.81], [3.51, 3.09, 28.85], [4.43, 1.41, 27.32], [2.59, 3.09, 27.3], [0.8, 3.09, 27.19], [1.73, 1.44, 25.62], [5.23, 3.1, 25.7], [3.53, 3.1, 25.91]], "largest_force_eV_per_A": 0.06}, "run_times": ["structure search with the learned potential PET-MAD and D3 (168 atoms): 356 s on 16 vCPUs (AMD EPYC).", "r²SCAN+rVV10 potentials and edges of a bulk crystal in our DFT code (8 atoms): 8 s on 16 vCPUs (Intel Xeon).", "HSE06 band edges of a bulk crystal in our DFT code (8 atoms): 14 s on 16 vCPUs (Intel Xeon).", "r²SCAN+rVV10 relaxation of a slab in our DFT code, 3 runs (72 to 168 atoms): 46 to 778 s each on 16 vCPUs (AMD EPYC, Intel Xeon).", "r²SCAN+rVV10 single point of a slab in our DFT code, 3 runs (72 to 168 atoms): 49 to 441 s each on 16 vCPUs (Intel Xeon)."]}